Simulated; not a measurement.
{"material": "C2/c LuNbO₄(110) on P2₁/c Ag₂SiS₃(001)", "family": "junctions of semiconductors and insulators", "design": {"substrate": "Ag2SiS3", "film": "LuNbO4", "fit": 1}, "method": "One abrupt interface between two stoichiometric slabs in vacuum, at 0 K, with the film strained to the substrate. Indices are on the axes of each space group's standard setting. Each crystal was relaxed beforehand in r²SCAN+rVV10 in VASP. The learned potential PET-MAD ranked its faces and endings, and with D3 chose the arrangement, and but for magnetic metals and some other magnets set the film's thinning and inner displacements and each slab's far face, which DFT holds as they are. r²SCAN+rVV10 in our DFT code (PAW, 480 eV, dipole correction) relaxed up to 6 Å on each side of the interface, and the same atoms of each slab alone, for up to three pairs of endings. The values are those of the pair with the highest work of separation less the cost of its two cuts, which is the potential's less what the bare slabs gain in DFT. Band edges are those of the unstrained bulk crystals in HSE06, plus any spin–orbit shift from r²SCAN in VASP, lined up by the atoms' potentials in each slab's middle, and followed to the interface along any field there.", "check_against_measurements": {"summary": "The valence offsets were compared with published measurements on 103 pairs, whatever face was measured, and the conduction offsets on 40, many of them derived from measured gaps. They were 0.91 and 0.93 eV off (root mean square). Half of the valence offsets were within 0.38 eV, but 19 missed by over 1 eV, and the worst by 3.9 eV. Sorted afterwards, those with a face that is said to be made neutral by a partly filled plane, or with a warning of a field, did no better than predicting no change, and those with a gap of over 6 eV were about 1.2 eV off. The work and the dipole are unchecked. About a fifth of the library was added after this comparison: most of its magnets, ordered alloys and semimetals, every crystal of over 24 atoms, and those with Pr, Nd or a noble gas.", "properties": {"valence offset": {"bar": "missed, with a mean error in a change of 0.92 eV, against a bar of 0.35 and 1.76 for predicting no change", "least_change_taken_as_resolved": "0.95 eV"}, "conduction offset": {"bar": "missed, with a mean error in a change of 0.70 eV, against a bar of 0.35 and 1.42 for predicting no change", "least_change_taken_as_resolved": "0.95 eV"}}}, "known_limit": "Where our DFT code holds a lanthanide's 4f shell in the core, it uses pslibrary's PAW files with an added f projector. That projector was set by agreement with VASP, so a repeat in VASP isn't wholly independent.", "warnings": ["The 4f electrons of Lu are held in the core, as for a trivalent atom, by pslibrary's PAW files with an added f projector that was set by agreement with VASP.", "Nothing tests how far the two crystals would react in time, or whether this interface could be grown. Other faces, endings or oxygen contents can give very different values."], "caution": "Some of these results are doubtful; see the notes after them.", "substrate": {"formula": "Ag2SiS3", "space_group": "P2_1/c", "lattice_lengths_A": [6.587, 6.612, 13.043], "face": "(001)", "cells_in_the_ending": 1, "outer_planes_before_relaxing": "Ag, S₂ at 1.2 Å, Ag at 1.7 Å, Si₂S at 2.8 Å (the cut goes through a plane of Ag₂, and leaves it partly filled, with Ag)", "on_the_relaxed_bare_face": "each element's outermost atom lies at a depth of 0.0 Å for Ag, 0.1 Å for S and 2.0 Å for Si", "hse06_gap_eV": 2.51, "r2scan_rvv10_gap_without_spin_orbit_coupling_eV": 1.82, "spin_orbit_coupling_included": true, "bare_ionisation_energy_eV": 6.12, "bare_electron_affinity_eV": 3.62}, "film": {"formula": "LuNbO4", "space_group": "C2/c", "lattice_lengths_A": [6.954, 10.71, 5.019], "face": "(110)", "cells_in_the_ending": 1, "outer_planes_before_relaxing": "LuO, O₂ at 0.6 Å, Nb at 1.3 Å, O at 1.6 Å", "on_the_relaxed_bare_face": "each element's outermost atom lies at a depth of 0.0 Å for O, 0.5 Å for Lu and 1.2 Å for Nb", "note": "The lattice lengths are the unstrained crystal's, and the bare levels the strained film's.", "hse06_gap_eV": 5.2, "r2scan_rvv10_gap_without_spin_orbit_coupling_eV": 4.1, "spin_orbit_coupling_included": true, "bare_ionisation_energy_eV": 6.49, "bare_electron_affinity_eV": 1.29}, "fit": "3 cells of LuNbO₄(110) on 2 of Ag₂SiS₃(001), with [1-12] along [100], in 87.1 Å² and 240 atoms; the film is strained by +1.3% and −3.9% in the plane and +1.4% along its normal", "values": {"valence_offset_eV": -1.5, "conduction_offset_eV": 1.2, "work_of_separation_J_per_m2": 0.78, "shortest_distance_across_A": 2.32, "interface_dipole_eV": -1.13, "alignment": "straddling (type I), with the lower conduction edge in Ag₂SiS₃ and the higher valence edge in Ag₂SiS₃"}, "standard_errors": {"valence_offset_eV": 0.08, "conduction_offset_eV": 0.08, "interface_dipole_eV": 0.07, "shortest_distance_across_A": 0.03}, "definitions": {"valence_offset_eV": "The film's valence edge less the substrate's.", "conduction_offset_eV": "The film's conduction edge less the substrate's.", "work_of_separation_J_per_m2": "The energy to part the interface into two relaxed slabs, with the film still strained.", "shortest_distance_across_A": "The shortest distance between an atom of the substrate and one of the film.", "interface_dipole_eV": "How far joining raises the film's levels against the substrate's, from where a common vacuum level puts them.", "standard_errors": "Rough allowances for tied endings, a field in a slab, charge in r²SCAN's bands or a semimetal's gap on the k-mesh. They aren't statistical, and leave out the method's own error."}, "search": ["the learned potential PET-MAD, with D3's dispersion, relaxed 64 placings of 2 pairs of endings, and has a work of separation of 0.79 J/m² for this one", "Ag₂SiS₃ ends, before relaxing and in one cell of its face, in Ag, S₂ at 1.2 Å, Ag at 1.7 Å, Si₂S at 2.8 Å (the cut goes through a plane of Ag₂, and leaves it partly filled, with Ag)", "LuNbO₄ ends, before relaxing and in one cell of its face, in LuO, O₂ at 0.6 Å, Nb at 1.3 Å, O at 1.6 Å"], "other_endings": ["in the same DFT with Ag₂SiS₃ ending in Ag, S₂ at 1.1 Å, Ag at 1.6 Å, Si₂S at 2.8 Å (the cut goes through a plane of Ag₂, and leaves it partly filled, with Ag), which ranks 0.01 J/m² behind: valence offset −1.34 eV, conduction offset +1.36 eV, dipole −0.98 eV and work of separation 0.77 J/m², with a bare ionisation energy of 6.14 eV for Ag₂SiS₃ and O–Ag nearest across (its joined cell's furthest atom, of Ag, moved 2.89 Å; less sure, for a rearranged joined cell)", "another pair of endings ties with the first, in this ranking or in the potential's alone, so its values could have come first"], "bonding": "shortest distance across 2.32 Å (O–Ag, the film's atom first); contacts within 1.17 times their covalent radii and 0.7 Å of both atoms' shortest: O–Ag 4.6 per nm² at 2.32–2.46 Å, Lu–S 3.4 per nm² at 2.73–2.87 Å, Lu–Ag 1.1 per nm² at 3.50 Å", "structure": {"cell_A": [[6.587, 0.0, 0.0], [0.0, 13.223, 0.0], [0.0, 0.0, 56.0]], "symbols": "Ag S S Ag S Si Si S Ag S S Ag Ag S S Ag S Si Si S Ag S S Ag Ag S S Ag S Si Si S Ag S S Ag Ag S S Ag S Si Si S Ag S S Ag Ag S S Ag S Si Si S Ag S S Ag Ag S S Ag S Si Si S Ag S S Ag Ag S S Ag S Si Si S Ag S S Ag Ag S S Ag S Si Si S Ag S S Ag O Lu O O Nb O O Nb O O Lu O O Lu O O Nb O O Nb O O Lu O O Lu O O Nb O O Nb O O Lu O O Lu O O Nb O O Nb O O Lu O O Lu O O Nb O O Nb O O Lu O O Lu O O Nb O O Nb O O Lu O O Lu O O Nb O O Nb O O Lu O O Lu O O Nb O O Nb O O Lu O O Lu O O Nb O O Nb O O Lu O O Lu O O Nb O O Nb O O Lu O O Lu O O Nb O O Nb O O Lu O O Lu O O Nb O O Nb O O Lu O", "substrate_atoms": 96, "positions_from_the_learned_potential_A": [[1.05, 6.54, 7.33], [6.02, 1.67, 7.4], [2.57, 4.67, 7.55], [0.33, 3.82, 8.33], [3.08, 1.17, 9.11], [5.25, 1.03, 9.24], [3.2, 5.61, 9.31], [5.35, 5.49, 9.56], [1.73, 2.57, 10.7], [5.89, 2.0, 10.99], [2.25, 4.99, 11.09], [4.2, 3.53, 12.19], [0.81, 0.22, 12.22], [2.74, 1.68, 13.31], [5.68, 5.32, 13.37], [3.27, 5.88, 13.84], [6.18, 2.18, 14.81], [1.76, 2.28, 15.06], [6.29, 4.33, 15.1], [1.87, 4.44, 15.36], [4.78, 0.73, 16.32], [2.37, 1.29, 16.8], [5.31, 4.94, 16.85], [0.66, 6.39, 17.95], [3.86, 3.08, 17.98], [5.79, 1.63, 19.08], [2.14, 4.6, 19.13], [6.32, 4.04, 19.61], [2.65, 1.13, 20.57], [4.81, 1.03, 20.83], [2.76, 5.59, 20.87], [4.92, 5.48, 21.13], [1.24, 2.57, 22.09], [5.42, 2.01, 22.57], [1.77, 4.98, 22.62], [3.71, 3.53, 23.71], [0.32, 0.22, 23.75], [2.34, 1.58, 24.81], [5.19, 5.37, 24.92], [2.8, 6.0, 25.19], [5.77, 2.22, 26.22], [1.34, 2.29, 26.51], [5.92, 4.36, 26.58], [1.49, 4.45, 26.71], [4.21, 0.8, 27.55], [1.86, 1.4, 28.31], [5.17, 4.94, 28.45], [3.34, 3.29, 28.95], [1.05, 13.15, 7.33], [6.02, 8.28, 7.4], [2.57, 11.28, 7.55], [0.33, 10.43, 8.33], [3.08, 7.78, 9.11], [5.25, 7.65, 9.24], [3.2, 12.22, 9.31], [5.35, 12.1, 9.56], [1.73, 9.19, 10.7], [5.89, 8.62, 10.99], [2.25, 11.6, 11.09], [4.2, 10.14, 12.19], [0.81, 6.83, 12.22], [2.74, 8.29, 13.31], [5.68, 11.93, 13.37], [3.27, 12.49, 13.84], [6.18, 8.79, 14.81], [1.76, 8.89, 15.06], [6.29, 10.94, 15.1], [1.87, 11.05, 15.36], [4.78, 7.34, 16.32], [2.37, 7.91, 16.8], [5.31, 11.55, 16.85], [0.66, 13.0, 17.95], [3.86, 9.69, 17.98], [5.79, 8.24, 19.08], [2.14, 11.21, 19.13], [6.32, 10.65, 19.61], [2.65, 7.74, 20.57], [4.81, 7.64, 20.83], [2.76, 12.2, 20.87], [4.92, 12.09, 21.13], [1.24, 9.19, 22.09], [5.42, 8.62, 22.57], [1.77, 11.59, 22.62], [3.71, 10.14, 23.71], [0.32, 6.83, 23.75], [2.14, 8.4, 24.92], [5.24, 11.84, 24.93], [2.79, 12.39, 25.39], [5.65, 8.79, 26.65], [1.24, 8.86, 26.76], [5.74, 10.94, 26.74], [1.35, 11.06, 27.04], [4.48, 7.43, 28.5], [1.91, 7.62, 28.29], [4.61, 11.68, 28.35], [0.84, 11.68, 29.36], [3.27, 13.11, 48.67], [0.96, 4.87, 48.12], [2.46, 3.29, 48.04], [0.79, 1.3, 47.68], [4.17, 3.9, 47.42], [0.39, 6.58, 46.97], [0.46, 4.01, 46.33], [1.25, 2.32, 46.13], [2.36, 0.48, 45.78], [2.83, 2.92, 45.24], [6.53, 5.7, 44.91], [0.06, 1.63, 44.89], [0.88, 4.09, 43.65], [3.15, 4.42, 43.63], [0.26, 7.13, 43.23], [2.99, 0.78, 42.92], [6.31, 3.31, 42.45], [0.47, 1.66, 42.12], [2.63, 3.5, 41.69], [3.37, 1.85, 41.36], [0.11, 4.37, 40.88], [0.64, 6.84, 40.58], [2.13, 5.12, 40.18], [2.22, 1.09, 40.12], [3.07, 3.48, 38.98], [5.35, 3.87, 38.92], [0.25, 2.14, 38.52], [0.79, 4.61, 38.22], [1.91, 2.73, 37.74], [2.66, 1.08, 37.41], [0.43, 7.33, 36.98], [1.16, 5.68, 36.65], [2.3, 3.79, 36.17], [0.63, 1.85, 35.87], [2.13, 0.15, 35.46], [0.01, 4.9, 35.43], [5.24, 2.93, 34.21], [0.94, 3.3, 34.19], [2.43, 1.62, 33.79], [2.95, 4.08, 33.42], [4.07, 2.21, 32.96], [0.49, 4.98, 32.75], [0.51, 2.47, 32.09], [1.2, 0.75, 31.84], [4.53, 3.32, 31.47], [2.92, 1.3, 31.18], [6.52, 4.16, 30.88], [2.11, 4.64, 30.52], [1.07, 8.7, 48.67], [5.35, 0.46, 48.12], [0.27, 12.11, 48.04], [5.18, 10.12, 47.68], [1.97, 12.72, 47.42], [4.78, 2.17, 46.97], [4.85, 12.83, 46.33], [5.65, 11.14, 46.13], [0.16, 9.3, 45.78], [0.63, 11.74, 45.24], [4.34, 1.29, 44.91], [4.46, 10.45, 44.89], [5.27, 12.91, 43.65], [0.96, 0.01, 43.63], [4.65, 2.72, 43.23], [0.8, 9.6, 42.92], [4.12, 12.12, 42.45], [4.87, 10.47, 42.12], [0.44, 12.32, 41.69], [1.17, 10.67, 41.36], [4.5, 13.19, 40.88], [5.04, 2.43, 40.58], [6.52, 0.71, 40.18], [0.02, 9.91, 40.12], [0.87, 12.3, 38.98], [3.15, 12.68, 38.92], [4.64, 10.96, 38.52], [5.18, 0.2, 38.22], [6.3, 11.54, 37.74], [0.46, 9.89, 37.41], [4.82, 2.92, 36.98], [5.56, 1.27, 36.65], [0.1, 12.61, 36.17], [5.02, 10.67, 35.87], [6.52, 8.97, 35.46], [4.41, 0.5, 35.43], [3.06, 11.75, 34.21], [5.35, 12.1, 34.18], [0.26, 10.44, 33.81], [0.77, 12.91, 33.41], [1.88, 11.04, 32.98], [4.89, 0.55, 32.76], [4.9, 11.21, 32.11], [5.52, 9.46, 31.74], [2.33, 12.1, 31.44], [0.64, 10.11, 31.05], [4.36, 12.89, 30.9], [6.52, 0.21, 30.59], [5.47, 4.3, 48.67], [3.16, 9.28, 48.12], [4.66, 7.7, 48.04], [2.98, 5.71, 47.68], [6.36, 8.31, 47.42], [2.59, 10.98, 46.97], [2.65, 8.42, 46.33], [3.45, 6.73, 46.13], [4.56, 4.89, 45.78], [5.03, 7.33, 45.24], [2.14, 10.11, 44.91], [2.26, 6.04, 44.89], [3.07, 8.5, 43.65], [5.35, 8.83, 43.63], [2.46, 11.54, 43.23], [5.19, 5.19, 42.92], [1.92, 7.71, 42.45], [2.67, 6.07, 42.12], [4.83, 7.91, 41.69], [5.57, 6.26, 41.36], [2.31, 8.78, 40.88], [2.84, 11.25, 40.58], [4.33, 9.52, 40.18], [4.41, 5.5, 40.12], [5.26, 7.89, 38.98], [0.96, 8.28, 38.92], [2.44, 6.55, 38.52], [2.98, 9.01, 38.22], [4.11, 7.13, 37.74], [4.86, 5.49, 37.41], [2.62, 11.73, 36.98], [3.36, 10.08, 36.65], [4.49, 8.2, 36.17], [2.82, 6.27, 35.88], [4.32, 4.55, 35.47], [2.21, 9.33, 35.43], [0.83, 7.35, 34.24], [3.12, 7.71, 34.2], [4.61, 6.04, 33.86], [5.12, 8.5, 33.39], [6.23, 6.62, 33.01], [2.68, 9.39, 32.72], [2.66, 6.84, 32.16], [3.34, 5.13, 31.83], [0.13, 7.72, 31.51], [5.04, 5.77, 31.24], [2.1, 8.47, 30.87], [4.3, 8.93, 30.49]], "relaxed_positions_A": [[1.05, 6.54, 7.33], [6.02, 1.67, 7.4], [2.57, 4.67, 7.55], [0.33, 3.82, 8.33], [3.08, 1.17, 9.11], [5.25, 1.03, 9.24], [3.2, 5.61, 9.31], [5.35, 5.49, 9.56], [1.73, 2.57, 10.7], [5.89, 2.0, 10.99], [2.25, 4.99, 11.09], [4.2, 3.53, 12.19], [0.81, 0.22, 12.22], [2.74, 1.68, 13.31], [5.68, 5.32, 13.37], [3.27, 5.88, 13.84], [6.18, 2.18, 14.81], [1.76, 2.28, 15.06], [6.29, 4.33, 15.1], [1.87, 4.44, 15.36], [4.78, 0.73, 16.32], [2.37, 1.29, 16.8], [5.31, 4.94, 16.85], [0.66, 6.39, 17.95], [3.86, 3.08, 17.98], [5.79, 1.63, 19.08], [2.14, 4.6, 19.13], [6.32, 4.04, 19.61], [2.65, 1.13, 20.57], [4.81, 1.03, 20.83], [2.76, 5.59, 20.87], [4.92, 5.48, 21.13], [1.24, 2.57, 22.09], [5.42, 2.01, 22.57], [1.77, 4.98, 22.62], [3.71, 3.53, 23.71], [0.32, 0.22, 23.75], [2.34, 1.58, 24.78], [5.18, 5.36, 24.91], [2.82, 6.04, 25.27], [5.78, 2.2, 26.2], [1.35, 2.28, 26.49], [5.91, 4.34, 26.58], [1.49, 4.43, 26.71], [4.25, 0.79, 27.59], [1.86, 1.36, 28.28], [5.14, 4.88, 28.45], [3.39, 3.18, 29.05], [1.05, 13.15, 7.33], [6.02, 8.28, 7.4], [2.57, 11.28, 7.55], [0.33, 10.43, 8.33], [3.08, 7.78, 9.11], [5.25, 7.65, 9.24], [3.2, 12.22, 9.31], [5.35, 12.1, 9.56], [1.73, 9.19, 10.7], [5.89, 8.62, 10.99], [2.25, 11.6, 11.09], [4.2, 10.14, 12.19], [0.81, 6.83, 12.22], [2.74, 8.29, 13.31], [5.68, 11.93, 13.37], [3.27, 12.49, 13.84], [6.18, 8.79, 14.81], [1.76, 8.89, 15.06], [6.29, 10.94, 15.1], [1.87, 11.05, 15.36], [4.78, 7.34, 16.32], [2.37, 7.91, 16.8], [5.31, 11.55, 16.85], [0.66, 13.0, 17.95], [3.86, 9.69, 17.98], [5.79, 8.24, 19.08], [2.14, 11.21, 19.13], [6.32, 10.65, 19.61], [2.65, 7.74, 20.57], [4.81, 7.64, 20.83], [2.76, 12.2, 20.87], [4.92, 12.09, 21.13], [1.24, 9.19, 22.09], [5.42, 8.62, 22.57], [1.77, 11.59, 22.62], [3.71, 10.14, 23.71], [0.32, 6.83, 23.75], [2.12, 8.42, 24.91], [5.24, 11.84, 24.93], [2.78, 12.39, 25.41], [5.65, 8.78, 26.67], [1.24, 8.85, 26.77], [5.73, 10.94, 26.76], [1.33, 11.06, 27.04], [4.53, 7.39, 28.57], [1.93, 7.62, 28.29], [4.58, 11.64, 28.37], [0.98, 11.67, 29.38], [3.27, 13.13, 48.6], [0.96, 4.89, 48.05], [2.46, 3.31, 47.96], [0.79, 1.32, 47.61], [4.17, 3.92, 47.35], [0.39, 6.6, 46.89], [0.46, 4.03, 46.26], [1.25, 2.34, 46.06], [2.36, 0.5, 45.7], [2.83, 2.95, 45.17], [6.53, 5.72, 44.84], [0.06, 1.65, 44.82], [0.88, 4.12, 43.58], [3.15, 4.44, 43.56], [0.26, 7.15, 43.16], [2.99, 0.8, 42.85], [6.31, 3.33, 42.38], [0.47, 1.68, 42.05], [2.63, 3.52, 41.62], [3.37, 1.87, 41.29], [0.11, 4.4, 40.81], [0.64, 6.86, 40.51], [2.13, 5.14, 40.11], [2.22, 1.11, 40.05], [3.07, 3.5, 38.91], [5.35, 3.89, 38.85], [0.25, 2.17, 38.45], [0.79, 4.63, 38.14], [1.91, 2.75, 37.67], [2.66, 1.1, 37.34], [0.43, 7.35, 36.91], [1.16, 5.7, 36.58], [2.3, 3.81, 36.1], [0.64, 1.87, 35.8], [2.13, 0.16, 35.41], [0.01, 4.92, 35.36], [5.26, 2.95, 34.17], [0.94, 3.32, 34.14], [2.42, 1.63, 33.75], [2.95, 4.08, 33.4], [4.07, 2.22, 32.94], [0.49, 4.99, 32.71], [0.52, 2.49, 32.05], [1.2, 0.75, 31.82], [4.54, 3.32, 31.44], [2.93, 1.3, 31.15], [6.52, 4.18, 30.87], [2.11, 4.63, 30.51], [1.07, 8.73, 48.6], [5.35, 0.49, 48.05], [0.27, 12.13, 47.96], [5.18, 10.14, 47.61], [1.97, 12.74, 47.35], [4.78, 2.19, 46.89], [4.85, 12.85, 46.26], [5.65, 11.16, 46.06], [0.16, 9.32, 45.7], [0.63, 11.76, 45.17], [4.34, 1.31, 44.84], [4.46, 10.47, 44.82], [5.27, 12.93, 43.58], [0.96, 0.03, 43.56], [4.65, 2.75, 43.16], [0.8, 9.62, 42.85], [4.12, 12.14, 42.38], [4.87, 10.5, 42.05], [0.44, 12.34, 41.62], [1.17, 10.69, 41.29], [4.5, 13.21, 40.81], [5.04, 2.45, 40.51], [6.53, 0.73, 40.11], [0.02, 9.93, 40.05], [0.87, 12.32, 38.91], [3.15, 12.71, 38.85], [4.64, 10.98, 38.45], [5.18, 0.22, 38.14], [6.3, 11.56, 37.67], [0.46, 9.91, 37.34], [4.82, 2.94, 36.91], [5.56, 1.29, 36.58], [0.1, 12.63, 36.1], [5.03, 10.68, 35.8], [6.52, 8.98, 35.41], [4.4, 0.52, 35.36], [3.07, 11.77, 34.18], [5.36, 12.12, 34.15], [0.25, 10.45, 33.79], [0.77, 12.92, 33.39], [1.88, 11.04, 32.97], [4.9, 0.56, 32.73], [4.9, 11.23, 32.09], [5.51, 9.47, 31.73], [2.34, 12.1, 31.42], [0.64, 10.12, 31.06], [4.37, 12.89, 30.91], [6.52, 0.19, 30.58], [5.47, 4.32, 48.6], [3.16, 9.3, 48.05], [4.66, 7.72, 47.96], [2.98, 5.73, 47.61], [6.36, 8.33, 47.35], [2.59, 11.01, 46.89], [2.65, 8.44, 46.26], [3.45, 6.75, 46.06], [4.56, 4.91, 45.7], [5.03, 7.35, 45.17], [2.14, 10.13, 44.84], [2.26, 6.06, 44.82], [3.07, 8.52, 43.58], [5.35, 8.85, 43.56], [2.46, 11.56, 43.16], [5.19, 5.21, 42.85], [1.92, 7.74, 42.38], [2.67, 6.09, 42.05], [4.83, 7.93, 41.62], [5.57, 6.28, 41.29], [2.31, 8.8, 40.81], [2.84, 11.27, 40.51], [4.33, 9.55, 40.11], [4.41, 5.52, 40.05], [5.26, 7.91, 38.91], [0.96, 8.3, 38.85], [2.45, 6.57, 38.45], [2.98, 9.04, 38.14], [4.11, 7.15, 37.67], [4.86, 5.51, 37.34], [2.62, 11.76, 36.91], [3.36, 10.11, 36.58], [4.49, 8.22, 36.1], [2.83, 6.28, 35.81], [4.32, 4.56, 35.41], [2.2, 9.34, 35.36], [0.85, 7.37, 34.2], [3.13, 7.73, 34.16], [4.6, 6.05, 33.82], [5.12, 8.51, 33.38], [6.23, 6.63, 32.99], [2.68, 9.39, 32.69], [2.66, 6.86, 32.13], [3.34, 5.14, 31.82], [0.12, 7.73, 31.49], [5.04, 5.77, 31.22], [2.08, 8.49, 30.88], [4.28, 8.92, 30.48]], "largest_force_eV_per_A": 0.067}, "notes_on_the_results": {"warnings": ["Ag₂SiS₃'s bare levels, and so the dipole, are those of its partly filled plane, and may be far from a real surface's. So may the line-up, where the crystals hardly bond.", "The joined cell has rearranged, moving an atom of Ag in Ag₂SiS₃ by 3.1 Å, and another search could end elsewhere."]}, "run_times": ["structure search with the learned potential PET-MAD and D3 (240 atoms): 803 s on 16 vCPUs (AMD EPYC).", "r²SCAN+rVV10 potentials and edges of a bulk crystal in our DFT code (24 atoms): 13 s on 16 vCPUs (AMD EPYC).", "HSE06 band edges of a bulk crystal in our DFT code (24 atoms): 30 s on 60 vCPUs (AMD EPYC).", "r²SCAN+rVV10 potentials and edges of a bulk crystal in our DFT code (12 atoms): 8 s on 16 vCPUs (AMD EPYC).", "HSE06 band edges of a bulk crystal in our DFT code (12 atoms): 42 s on 16 vCPUs (AMD EPYC).", "r²SCAN+rVV10 relaxation of a slab in our DFT code, 4 runs (144 to 240 atoms): 1,618 to 18,279 s each on 16 vCPUs (Intel Xeon).", "r²SCAN+rVV10 single point of a slab in our DFT code, 3 runs (144 to 240 atoms): 415 to 5,711 s each on 16 vCPUs (Intel Xeon).", "r²SCAN+rVV10 relaxation of a slab in our DFT code, 2 runs (96 atoms): 90 to 147 s each on 16 vCPUs (AMD EPYC).", "r²SCAN+rVV10 single point of a slab in our DFT code, 2 runs (96 atoms): 61 to 78 s each on 16 vCPUs (AMD EPYC, Intel Xeon)."]}